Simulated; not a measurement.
{"material": "C2/m SrBi₂O₄(100) on R-3m KDyS₂(10-14)", "family": "junctions of semiconductors and insulators", "design": {"substrate": "KDyS2", "film": "SrBi2O4", "fit": 1}, "method": "One abrupt interface between two stoichiometric slabs in vacuum, at 0 K, with the film strained to the substrate. Each crystal was relaxed beforehand in r²SCAN+rVV10 in VASP. The learned potential PET-MAD ranked its faces and endings, and with D3 chose the arrangement, and but for a ferromagnet set the film's thinning and inner displacements and each slab's far face, which DFT holds as they are. r²SCAN+rVV10 in our DFT code (PAW, 480 eV, dipole correction) relaxed up to 6 Å on each side of the interface, and the same atoms of each slab alone, for up to three pairs of endings. The values are those of the pair with the highest work of separation less what its two cuts cost in the potential. Band edges are those of the unstrained bulk crystals in HSE06, plus any spin–orbit shift from r²SCAN in VASP, lined up by the atoms' potentials in each slab's middle, and followed to the interface along any field there.", "check_against_measurements": {"summary": "The valence offsets were compared with published measurements on 103 pairs, whatever face was measured, and the conduction offsets on 40, many of them derived from measured gaps. They were 0.91 and 0.93 eV off (root mean square). Half of the valence offsets were within 0.38 eV, but 19 missed by over 1 eV, and the worst by 3.9 eV. Sorted afterwards, those with a face that is said to be made neutral by a partly filled plane, or with a warning of a field, did no better than predicting no change, and those with a gap of over 6 eV were about 1.2 eV off. The work and the dipole are unchecked. About a fifth of the library was added after this comparison: most of its magnets, ordered alloys and semimetals, every crystal of over 24 atoms, and those with Pr, Nd or a noble gas.", "properties": {"valence offset": {"bar": "missed, with a mean error in a change of 0.92 eV, against a bar of 0.35 and 1.76 for predicting no change", "least_change_taken_as_resolved": "0.95 eV"}, "conduction offset": {"bar": "missed, with a mean error in a change of 0.70 eV, against a bar of 0.35 and 1.42 for predicting no change", "least_change_taken_as_resolved": "0.95 eV"}}}, "known_limit": "Where our DFT code holds a lanthanide's 4f shell in the core, it uses pslibrary's PAW files with an added f projector. That projector was set by agreement with VASP, so a repeat in VASP isn't wholly independent. Our DFT code often warns that a k-mesh, which is shifted off Γ, lacks the crystal's symmetry. For 107 bulk crystals with that warning, the HSE06 gaps were within 0.1 eV of VASP's. Its effect on the slabs is untested.", "warnings": ["The 4f electrons of Dy are held in the core, as for a trivalent atom.", "Nothing tests whether the two crystals would react, or whether this interface could be grown. Other faces, endings or oxygen contents can give very different values."], "substrate": {"formula": "KDyS2", "space_group": "R-3m", "lattice_lengths_A": [4.018, 4.018, 21.822], "face": "(10-14)", "cells_in_the_ending": 1, "outer_planes_before_relaxing": "KDyS, S at 0.4 Å, KDyS at 3.1 Å", "hse06_gap_eV": 3.16, "spin_orbit_coupling_included": true, "bare_ionisation_energy_eV": 5.37, "bare_electron_affinity_eV": 2.21}, "film": {"formula": "SrBi2O4", "space_group": "C2/m", "lattice_lengths_A": [19.207, 4.337, 6.036], "face": "(100)", "cells_in_the_ending": 1, "outer_planes_before_relaxing": "BiO₂, Bi at 0.4 Å, O at 1.9 Å, O at 2.5 Å", "hse06_gap_eV": 3.53, "spin_orbit_coupling_included": true, "bare_ionisation_energy_eV": 5.39, "bare_electron_affinity_eV": 1.86}, "fit": "4 cells of SrBi₂O₄(100) on 3 of KDyS₂(10-14), with [010] along [20-2-1], in 104.0 Å² and 196 atoms; the film is strained by −0.1% and −0.5% in the plane and +0.5% along its normal", "values": {"valence_offset_eV": -0.66, "conduction_offset_eV": -0.29, "work_of_separation_J_per_m2": 0.39, "shortest_distance_across_A": 2.29, "interface_dipole_eV": -0.65, "alignment": "staggered (type II), with the lower conduction edge in SrBi₂O₄ and the higher valence edge in KDyS₂"}, "standard_errors": {}, "definitions": {"valence_offset_eV": "The film's valence edge less the substrate's.", "conduction_offset_eV": "The film's conduction edge less the substrate's.", "work_of_separation_J_per_m2": "The energy to part the interface into two relaxed slabs, with the film still strained.", "shortest_distance_across_A": "The shortest distance between an atom of the substrate and one of the film.", "interface_dipole_eV": "How far joining raises the film's levels against the substrate's, from where a common vacuum level puts them."}, "search": ["the learned potential PET-MAD, with D3's dispersion, relaxed 32 placings, and has a work of separation of 0.40 J/m² for this one", "KDyS₂ ends, before relaxing and in one cell of its face, in KDyS, S at 0.4 Å, KDyS at 3.1 Å", "SrBi₂O₄ ends, before relaxing and in one cell of its face, in BiO₂, Bi at 0.4 Å, O at 1.9 Å, O at 2.5 Å", "the potential has no spin, and was given Y in place of Dy"], "other_endings": [], "bonding": "shortest distance across 2.29 Å (O–Dy, the film's atom first); contacts within 1.17 times their covalent radii and 0.7 Å of both atoms' shortest: O–Dy 1.0 per nm² at 2.29 Å, O–K 1.0 per nm² at 3.05 Å, Bi–K 2.9 per nm² at 3.35–3.68 Å, Bi–Dy 1.9 per nm² at 3.42–3.78 Å", "structure": {"cell_A": [[0.0, 8.628, 0.0], [-12.055, 0.0, 0.0], [0.0, 0.0, 50.4]], "symbols": "S K Dy S S K Dy S S K Dy S S K Dy S S K Dy S S K Dy S S K Dy S S K Dy S S K Dy S S K Dy S S K Dy S S K Dy S S K Dy S S K Dy S S K Dy S S K Dy S S K Dy S S K Dy S S K Dy S S K Dy S S K Dy S Bi O O Bi O O Sr Sr O O Bi O O Bi Bi O O Bi O O Sr Sr O O Bi O O Bi Bi O O Bi O O Sr Sr O O Bi O O Bi Bi O O Bi O O Sr Sr O O Bi O O Bi Bi O O Bi O O Sr Sr O O Bi O O Bi Bi O O Bi O O Sr Sr O O Bi O O Bi Bi O O Bi O O Sr Sr O O Bi O O Bi Bi O O Bi O O Sr Sr O O Bi O O Bi", "substrate_atoms": 84, "positions_from_the_learned_potential_A": [[-6.02, 8.45, 6.58], [-8.03, 5.97, 6.59], [-8.04, 1.56, 6.96], [-6.03, 3.48, 6.93], [-8.04, 1.69, 9.61], [-6.03, 7.85, 9.68], [-6.03, 3.6, 9.68], [-8.04, 5.45, 9.86], [-6.03, 3.58, 12.46], [-8.04, 1.14, 12.64], [-8.04, 5.46, 12.64], [-6.03, 7.33, 12.82], [-8.04, 5.45, 15.39], [-6.03, 3.01, 15.57], [-6.03, 7.33, 15.57], [-8.04, 0.57, 15.75], [-6.03, 7.33, 18.33], [-8.04, 4.88, 18.51], [-8.04, 0.57, 18.51], [-6.03, 2.44, 18.69], [-8.03, 0.57, 21.24], [-5.98, 6.76, 21.46], [-5.99, 2.46, 21.47], [-8.04, 4.33, 21.52], [-6.07, 2.49, 24.23], [-8.05, 0.04, 24.24], [-8.03, 4.44, 24.15], [-6.07, 6.21, 24.56], [-2.01, 8.45, 6.58], [-4.01, 5.97, 6.59], [-4.02, 1.56, 6.96], [-2.01, 3.48, 6.93], [-4.02, 1.69, 9.61], [-2.01, 7.85, 9.68], [-2.01, 3.6, 9.68], [-4.02, 5.45, 9.86], [-2.01, 3.58, 12.46], [-4.02, 1.14, 12.64], [-4.02, 5.46, 12.64], [-2.01, 7.33, 12.82], [-4.02, 5.45, 15.39], [-2.01, 3.01, 15.57], [-2.01, 7.33, 15.57], [-4.02, 0.57, 15.75], [-2.01, 7.33, 18.33], [-4.02, 4.88, 18.51], [-4.02, 0.57, 18.51], [-2.01, 2.44, 18.69], [-4.02, 0.56, 21.29], [-2.03, 6.77, 21.48], [-2.04, 2.45, 21.49], [-4.02, 4.31, 21.65], [-1.96, 2.5, 24.24], [-4.06, 0.04, 24.54], [-4.04, 4.39, 24.56], [-1.97, 6.2, 24.55], [-10.04, 8.45, 6.58], [-12.05, 5.97, 6.59], [-0.0, 1.56, 6.96], [-10.04, 3.48, 6.93], [-12.05, 1.69, 9.61], [-10.04, 7.85, 9.68], [-10.05, 3.6, 9.68], [-0.0, 5.45, 9.86], [-10.05, 3.58, 12.46], [-12.06, 1.14, 12.64], [-12.06, 5.46, 12.64], [-10.05, 7.33, 12.82], [-12.06, 5.45, 15.39], [-10.05, 3.01, 15.57], [-10.05, 7.33, 15.57], [-12.06, 0.57, 15.75], [-10.05, 7.33, 18.33], [-12.06, 4.88, 18.51], [-12.06, 0.57, 18.51], [-10.05, 2.44, 18.69], [-0.0, 0.57, 21.28], [-10.05, 6.78, 21.43], [-10.05, 2.42, 21.45], [-0.0, 4.33, 21.53], [-10.04, 2.53, 24.19], [-11.97, 0.06, 24.53], [-12.05, 4.43, 24.17], [-10.04, 6.18, 24.53], [-0.55, 8.55, 43.82], [-11.97, 2.08, 43.51], [-10.49, 8.55, 43.49], [-9.81, 2.08, 43.39], [-1.26, 8.55, 41.92], [-9.86, 6.39, 41.38], [-0.22, 2.08, 40.75], [-3.08, 8.54, 40.22], [-11.51, 8.56, 39.6], [-2.05, 2.06, 39.06], [-11.59, 8.56, 37.58], [-10.9, 2.08, 37.42], [-3.4, 8.54, 37.43], [-2.75, 6.38, 37.14], [-11.92, 2.08, 34.23], [-11.27, 8.54, 33.94], [-9.79, 2.06, 33.94], [-3.08, 8.52, 33.78], [-0.57, 6.39, 32.31], [-3.19, 8.54, 31.77], [-11.6, 8.54, 31.18], [-2.4, 2.08, 30.62], [-10.86, 2.03, 29.98], [-1.4, 8.54, 29.49], [-10.9, 6.39, 27.97], [-10.23, 8.54, 27.76], [-2.63, 2.1, 27.87], [-1.97, 8.51, 27.57], [-6.58, 8.55, 43.82], [-5.94, 2.08, 43.51], [-4.46, 8.55, 43.49], [-3.78, 2.08, 43.39], [-7.29, 8.55, 41.92], [-3.83, 6.39, 41.38], [-6.24, 2.08, 40.75], [-9.11, 8.54, 40.22], [-5.48, 8.56, 39.6], [-8.08, 2.06, 39.06], [-5.56, 8.56, 37.58], [-4.88, 2.08, 37.42], [-9.43, 8.54, 37.43], [-8.77, 6.38, 37.14], [-5.9, 2.08, 34.23], [-5.24, 8.54, 33.94], [-3.77, 2.06, 33.94], [-9.11, 8.52, 33.78], [-6.59, 6.39, 32.31], [-9.2, 8.54, 31.77], [-5.57, 8.54, 31.15], [-8.44, 2.06, 30.62], [-4.77, 2.13, 29.86], [-7.38, 8.54, 29.48], [-4.79, 6.39, 27.88], [-4.16, 8.53, 27.55], [-8.73, 2.06, 27.9], [-8.09, 8.51, 27.59], [-0.55, 4.23, 43.82], [-11.97, 6.39, 43.51], [-10.49, 4.24, 43.49], [-9.81, 6.39, 43.39], [-1.26, 4.23, 41.92], [-9.86, 2.08, 41.38], [-0.22, 6.39, 40.75], [-3.08, 4.23, 40.22], [-11.51, 4.24, 39.6], [-2.05, 6.38, 39.06], [-11.59, 4.25, 37.58], [-10.9, 6.39, 37.42], [-3.4, 4.22, 37.43], [-2.75, 2.06, 37.14], [-11.92, 6.39, 34.23], [-11.27, 4.23, 33.94], [-9.79, 6.37, 33.94], [-3.08, 4.21, 33.78], [-0.57, 2.08, 32.31], [-3.19, 4.21, 31.77], [-11.59, 4.23, 31.13], [-2.41, 6.36, 30.64], [-10.86, 6.42, 29.99], [-1.43, 4.21, 29.48], [-10.89, 2.06, 27.96], [-10.23, 4.22, 27.96], [-2.64, 6.34, 27.96], [-1.86, 4.23, 27.48], [-6.58, 4.23, 43.82], [-5.94, 6.39, 43.51], [-4.46, 4.24, 43.49], [-3.78, 6.39, 43.39], [-7.29, 4.23, 41.92], [-3.83, 2.08, 41.38], [-6.24, 6.39, 40.75], [-9.11, 4.23, 40.22], [-5.48, 4.24, 39.6], [-8.08, 6.38, 39.06], [-5.56, 4.25, 37.58], [-4.88, 6.39, 37.42], [-9.43, 4.22, 37.43], [-8.77, 2.06, 37.14], [-5.9, 6.39, 34.23], [-5.24, 4.23, 33.94], [-3.77, 6.37, 33.94], [-9.11, 4.21, 33.78], [-6.59, 2.08, 32.31], [-9.19, 4.22, 31.76], [-5.59, 4.23, 31.16], [-8.45, 6.38, 30.63], [-4.79, 6.34, 29.91], [-7.34, 4.21, 29.41], [-4.77, 2.07, 27.84], [-4.0, 4.23, 26.84], [-8.73, 6.38, 27.97], [-8.14, 4.23, 27.56]], "relaxed_positions_A": [[-6.02, 8.45, 6.58], [-8.03, 5.97, 6.59], [-8.04, 1.56, 6.96], [-6.03, 3.48, 6.93], [-8.04, 1.69, 9.61], [-6.03, 7.85, 9.68], [-6.03, 3.6, 9.68], [-8.04, 5.45, 9.86], [-6.03, 3.58, 12.46], [-8.04, 1.14, 12.64], [-8.04, 5.46, 12.64], [-6.03, 7.33, 12.82], [-8.04, 5.45, 15.39], [-6.03, 3.01, 15.57], [-6.03, 7.33, 15.57], [-8.04, 0.57, 15.75], [-6.03, 7.33, 18.33], [-8.04, 4.88, 18.51], [-8.04, 0.57, 18.51], [-6.03, 2.44, 18.69], [-8.03, 0.58, 21.24], [-5.99, 6.76, 21.45], [-5.99, 2.45, 21.46], [-8.04, 4.33, 21.51], [-6.08, 2.49, 24.23], [-8.06, 0.04, 24.21], [-8.04, 4.43, 24.13], [-6.08, 6.2, 24.58], [-2.01, 8.45, 6.58], [-4.01, 5.97, 6.59], [-4.02, 1.56, 6.96], [-2.01, 3.48, 6.93], [-4.02, 1.69, 9.61], [-2.01, 7.85, 9.68], [-2.01, 3.6, 9.68], [-4.02, 5.45, 9.86], [-2.01, 3.58, 12.46], [-4.02, 1.14, 12.64], [-4.02, 5.46, 12.64], [-2.01, 7.33, 12.82], [-4.02, 5.45, 15.39], [-2.01, 3.01, 15.57], [-2.01, 7.33, 15.57], [-4.02, 0.57, 15.75], [-2.01, 7.33, 18.33], [-4.02, 4.88, 18.51], [-4.02, 0.57, 18.51], [-2.01, 2.44, 18.69], [-4.02, 0.57, 21.29], [-2.04, 6.77, 21.48], [-2.05, 2.44, 21.48], [-4.02, 4.31, 21.65], [-1.97, 2.49, 24.25], [-4.06, 0.04, 24.52], [-4.06, 4.38, 24.55], [-1.98, 6.19, 24.56], [-10.04, 8.45, 6.58], [-12.05, 5.97, 6.59], [0.0, 1.56, 6.96], [-10.04, 3.48, 6.93], [-12.05, 1.69, 9.61], [-10.04, 7.85, 9.68], [-10.05, 3.6, 9.68], [-0.0, 5.45, 9.86], [-10.05, 3.58, 12.46], [-12.06, 1.14, 12.64], [-12.06, 5.46, 12.64], [-10.05, 7.33, 12.82], [-12.06, 5.45, 15.39], [-10.05, 3.01, 15.57], [-10.05, 7.33, 15.57], [-12.06, 0.57, 15.75], [-10.05, 7.33, 18.33], [-12.06, 4.88, 18.51], [-12.06, 0.57, 18.51], [-10.05, 2.44, 18.69], [-0.01, 0.57, 21.28], [-10.06, 6.78, 21.42], [-10.06, 2.41, 21.43], [-0.0, 4.33, 21.54], [-10.04, 2.53, 24.2], [-11.98, 0.05, 24.49], [-12.06, 4.42, 24.16], [-10.04, 6.17, 24.56], [-0.54, 8.54, 43.8], [-11.96, 2.07, 43.49], [-10.48, 8.54, 43.47], [-9.8, 2.07, 43.37], [-1.25, 8.54, 41.9], [-9.85, 6.38, 41.35], [-0.21, 2.07, 40.73], [-3.07, 8.54, 40.2], [-11.5, 8.55, 39.57], [-2.04, 2.06, 39.03], [-11.58, 8.55, 37.56], [-10.89, 2.07, 37.4], [-3.39, 8.53, 37.4], [-2.74, 6.37, 37.11], [-11.91, 2.07, 34.21], [-11.26, 8.53, 33.91], [-9.78, 2.05, 33.92], [-3.07, 8.52, 33.76], [-0.56, 6.39, 32.29], [-3.17, 8.53, 31.75], [-11.6, 8.53, 31.15], [-2.39, 2.08, 30.58], [-10.85, 2.03, 29.97], [-1.39, 8.53, 29.45], [-10.89, 6.38, 27.97], [-10.23, 8.53, 27.77], [-2.63, 2.09, 27.85], [-1.98, 8.5, 27.53], [-6.57, 8.54, 43.8], [-5.93, 2.07, 43.49], [-4.45, 8.54, 43.47], [-3.77, 2.07, 43.37], [-7.28, 8.54, 41.9], [-3.82, 6.38, 41.35], [-6.23, 2.07, 40.73], [-9.1, 8.54, 40.2], [-5.47, 8.55, 39.57], [-8.07, 2.06, 39.03], [-5.55, 8.55, 37.56], [-4.87, 2.07, 37.4], [-9.42, 8.53, 37.4], [-8.76, 6.37, 37.11], [-5.89, 2.07, 34.21], [-5.23, 8.53, 33.91], [-3.76, 2.05, 33.92], [-9.1, 8.52, 33.76], [-6.58, 6.39, 32.29], [-9.18, 8.53, 31.75], [-5.55, 8.53, 31.12], [-8.43, 2.06, 30.59], [-4.77, 2.13, 29.84], [-7.37, 8.54, 29.45], [-4.79, 6.38, 27.86], [-4.16, 8.53, 27.57], [-8.72, 2.06, 27.89], [-8.1, 8.51, 27.56], [-0.54, 4.23, 43.8], [-11.96, 6.39, 43.49], [-10.48, 4.23, 43.47], [-9.8, 6.39, 43.37], [-1.25, 4.23, 41.9], [-9.85, 2.07, 41.35], [-0.21, 6.38, 40.73], [-3.07, 4.22, 40.2], [-11.5, 4.23, 39.57], [-2.04, 6.37, 39.03], [-11.58, 4.24, 37.56], [-10.89, 6.39, 37.4], [-3.39, 4.22, 37.4], [-2.74, 2.06, 37.11], [-11.91, 6.38, 34.21], [-11.26, 4.22, 33.91], [-9.78, 6.37, 33.92], [-3.07, 4.2, 33.76], [-0.56, 2.07, 32.29], [-3.17, 4.21, 31.75], [-11.58, 4.22, 31.11], [-2.4, 6.35, 30.6], [-10.86, 6.41, 29.99], [-1.41, 4.21, 29.44], [-10.88, 2.06, 27.96], [-10.23, 4.22, 27.98], [-2.64, 6.33, 27.94], [-1.87, 4.23, 27.44], [-6.57, 4.23, 43.8], [-5.93, 6.39, 43.49], [-4.45, 4.23, 43.47], [-3.77, 6.39, 43.37], [-7.28, 4.23, 41.9], [-3.82, 2.07, 41.35], [-6.23, 6.38, 40.73], [-9.1, 4.22, 40.2], [-5.47, 4.23, 39.57], [-8.07, 6.37, 39.03], [-5.55, 4.24, 37.56], [-4.87, 6.39, 37.4], [-9.42, 4.22, 37.4], [-8.76, 2.06, 37.11], [-5.89, 6.38, 34.21], [-5.23, 4.22, 33.91], [-3.76, 6.37, 33.92], [-9.1, 4.2, 33.76], [-6.58, 2.07, 32.29], [-9.17, 4.21, 31.74], [-5.58, 4.23, 31.14], [-8.44, 6.38, 30.6], [-4.78, 6.33, 29.9], [-7.33, 4.21, 29.39], [-4.77, 2.06, 27.82], [-4.01, 4.22, 26.83], [-8.73, 6.38, 27.96], [-8.15, 4.23, 27.54]], "largest_force_eV_per_A": 0.061}, "run_times": ["structure search with the learned potential PET-MAD and D3 (196 atoms): 373 s on 16 vCPUs (AMD EPYC).", "r²SCAN+rVV10 potentials and edges of a bulk crystal in our DFT code, 2 runs (4 to 14 atoms): 7 to 9 s each on 16 vCPUs (AMD EPYC).", "HSE06 band edges of a bulk crystal in our DFT code (4 atoms): 57 s on 16 vCPUs (AMD EPYC).", "HSE06 band edges of a bulk crystal in our DFT code (14 atoms): 13 s on 16 vCPUs (AMD EPYC).", "r²SCAN+rVV10 relaxation of a slab in our DFT code, 3 runs (84 to 196 atoms): 54 to 637 s each on 16 vCPUs (AMD EPYC, Intel Xeon).", "r²SCAN+rVV10 single point of a slab in our DFT code, 3 runs (84 to 196 atoms): 34 to 276 s each on 16 vCPUs (AMD EPYC)."]}